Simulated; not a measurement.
{"property": "how strain changes a point defect's energies", "host": "α-quartz", "formula": "SiO2", "defect": "F on a site of O paired with P on a site of Si", "symbol": "F_O–P_Si", "method": "Plane-wave PAW DFT, in a supercell of 144 sites with one k-point away from Γ, Gaussian smearing of 0.01 eV and no symmetry, at 0 K and without vibrations, dispersion or spin–orbit coupling. Each charge starts from its own lowest site, structure and spin, which a search of many sites, rebonded shapes and random moves had found in r²SCAN and HSE06, without strain and with an older build. HSE06 relaxed the atoms to 0.005 eV/Å without strain, and to 0.01 at each strain of the series. DD-r²SCAN and r²SCAN each moved the atoms again, without strain. Each method has its own lattice and elastic constants, and its cutoff's middle is 510 eV in HSE06, 570 eV in DD-r²SCAN and 570 eV in r²SCAN. DD-r²SCAN is a dielectric-dependent global hybrid on r²SCAN, whose 41.7% of exact exchange is the inverse of r²SCAN's optical permittivity. G₀W₀ gives only the slope of the host's gap, on r²SCAN's orbitals and lattice and among 4×4×2 k-points, and warned that its gap or screening isn't converged. Each relaxed cell was searched for lower electronic states. A strained one starts from the unstrained structure and magnetic order, so another form may come lower under strain. Dipoles come from the stress less the perfect supercell's, averaged over the defect's own symmetry. Charged formation energies have Kumagai and Oba's correction, with r²SCAN's static permittivity and its slope in the strain. Their dipoles take the band edge's own slope, in place of the program's estimated offset.", "known_error": "Against measurements, and as a share of their mean size, HSE06 missed the volumes of 12 dopants in Si, Ge, GaAs and diamond by 20% on average, the pressure shifts of 16 levels in Si, Ge, GaAs and InP by 19%, and the traceless dipoles of 6 defects in Si and diamond by 26%, with every clear sign right. Most of those levels' shifts are largely the band's own. No other host was checked, and so no oxide or nitride.", "definitions": "Strain and stress are positive in tension. The conventional cell's a lies along x and its b in the plane of x and y, and tensors are listed as xx, yy, zz, yz, xz and xy. The elastic dipole is minus the formation energy's slope in the strain, with the atoms' chemical potentials fixed. The relaxation volume is that energy's slope in the pressure, where 1 Å³ is 6.24 meV/GPa. It's the crystal's change of volume at a fixed number of sites. An atom's listed neighbours are only its nearest, and may leave out bonds that are over about a tenth longer. A charged defect's values depend on where its electrons go, and have the Fermi level tied to the valence band's top unless they name the conduction band. Where a strain splits either edge, dipoles and slopes take its mean, while the series takes the highest valence state and the lowest conduction one. Under biaxial strain the crystal is a film on the named plane with a free face, and under uniaxial stress a bar along the named direction with free sides, both by linear elasticity. Slopes are for the printed orientation under each equivalent plane or direction. The series takes at each sign the one that lowers the energy most, as if the defect could turn. Each charge is oriented and turned by itself, so the difference of two charges' printed slopes needn't be a level's. The values hold only for the printed form and its copies under the host's symmetry. Any form on an unlike site or along an unlike bond wasn't strained, though it can lie close in energy and have slopes of the other sign.", "notes": ["In this host relaxation volumes, and the slopes that follow from them, can depend on the supercell's size. In r²SCAN a larger supercell changed 5 of 14 tested states' relaxation volumes in this host by 12 to 26%.", "A charged state's volume from the pressure series' energies is rough in this host. A level that involves a strongly relaxed state can depend on the cell. ", "By the search it can also take the charge +2, at which it wasn't strained.", "In HSE06 the relaxation volume of the charge -2 is 6.2 Å³ by the energies at the two pressures, against 3.5 by the stress, so it's unsure or changes quickly with the volume."], "host_crystal": {"space_group": "P3_221", "a_b_c_Å": {"HSE06": [4.982, 4.982, 5.467], "DD-r²SCAN": [4.904, 4.904, 5.392], "r²SCAN": [4.919, 4.919, 5.416]}, "volume_per_atom_Å3": {"HSE06": 13.06, "DD-r²SCAN": 12.48, "r²SCAN": 12.61}, "bulk_modulus_GPa": {"HSE06": 32, "DD-r²SCAN": 36, "r²SCAN": 38}, "elastic_constants_in_HSE06_GPa": {"C11": 87, "C12": -3, "C13": 7, "C14": 20, "C24": -20, "C33": 94, "C44": 55, "C56": 20, "C66": 45}, "band_gap_eV": {"HSE06": 7.7, "DD-r²SCAN": 10.63, "r²SCAN": 6.61}, "gap_under_pressure_meV_per_GPa": {"HSE06": 105.0, "DD-r²SCAN": 129.0, "r²SCAN": 93.1, "G₀W₀": 77.2}, "dipole_to_add_per_unit_charge_for_the_conduction_band_in_HSE06_eV": [3.5, 3.5, 3.0, 0.0, 0.0, 0.0]}, "states": [{"charge": 0, "net_spin_μB": 0, "structure_in_HSE06": {"point_group_within_0.1_Å": "1", "in_words": "One F has 1 Si at 1.57 Å, and lies 0.33 Å from a site of O, which in the perfect crystal has 2 neighbours at a mean 1.61 Å. One P lies between the sites, with 3 O at 1.60 to 1.63 Å. A site of Si, which in the perfect crystal has 4 neighbours at a mean 1.61 Å, is empty, with 3 O at 1.51 to 1.57 Å and 1 F at 1.90 Å from its middle. The host's other largest moves are O by 0.39 Å, O by 0.34 Å and O by 0.31 Å.", "nearest_atoms_Å": ["F -0.35 1.54 -0.68", "P 0.19 -1.32 0.70", "O -1.15 -0.48 0.93", "O 1.31 -0.17 1.01", "O 0.24 -1.33 -0.92", "Si -1.37 2.02 -1.77", "O 2.27 -1.77 2.85"]}, "Bader_charges_and_volumes_in_HSE06": "F -0.87 e and 17.1 Å³; P +2.38 e and 11.6 Å³; the perfect host's O -1.68 e and 18.2 Å³; the perfect host's Si +3.35 e and 2.7 Å³", "elastic_dipole_eV": {"HSE06": [2.3, 5.4, 2.2, -4.7, 0.6, -1.4], "DD-r²SCAN": [4.1, 5.7, 2.8, -4.2, 0.6, -1.2], "r²SCAN": [4.8, 5.5, 3.0, -3.7, 0.7, -1.2]}, "relaxation_volume_Å3": {"HSE06": 16.9, "DD-r²SCAN": 19.2, "r²SCAN": 19.1}, "slopes_of_the_formation_energy": {"meV_per_%_of_biaxial_strain": {"(0 0 1)": {"HSE06": -73, "DD-r²SCAN": -94, "r²SCAN": -96}}, "meV_per_%_of_strain_under_uniaxial_stress": {"[1 0 0]": {"HSE06": -36, "DD-r²SCAN": -48, "r²SCAN": -49}, "[1 1 0]": {"HSE06": -19, "DD-r²SCAN": -22, "r²SCAN": -21}, "[0 1 0]": {"HSE06": -49, "DD-r²SCAN": -50, "r²SCAN": -50}}}}, {"charge": -2, "net_spin_μB": 0, "structure_in_HSE06": {"point_group_within_0.1_Å": "1", "in_words": "One F lies between the sites, with 1 Si at 1.69 Å. One P has 2 O at 1.66 Å, and lies 0.29 Å from a site of Si, which in the perfect crystal has 4 neighbours at a mean 1.61 Å. One O lies between the sites, with 1 Si at 1.61 Å and 1 Si at 1.81 Å. A site of O, which in the perfect crystal has 2 neighbours at a mean 1.61 Å, is empty, with 1 Si at 1.22 Å and 1 P at 1.33 Å from its middle. A site of O, which in the perfect crystal has 2 neighbours at a mean 1.61 Å, is empty, with 1 P at 1.79 Å and 1 Si at 1.99 Å from its middle. A site of O, which in the perfect crystal has 2 neighbours at a mean 1.61 Å, is empty, with 1 Si at 1.19 Å and 1 Si at 1.38 Å from its middle. In all, the count of empty sites is 3, and that of guests and atoms off their own sites 4. The host's other largest moves are O by 0.55 Å, Si by 0.49 Å, Si by 0.42 Å and O by 0.38 Å.", "nearest_atoms_Å": ["P -1.92 0.31 0.53", "F -1.64 -2.30 1.15", "O 1.19 0.56 0.12", "O 2.79 1.00 -1.46", "Si 1.17 0.81 -1.47", "Si -2.88 -1.46 1.93", "Si 3.00 0.59 0.21", "O -3.20 0.94 -0.32", "O -1.76 1.58 1.58", "O -5.62 0.06 -0.57"]}, "Bader_charges_and_volumes_in_HSE06": "F -0.90 e and 13.9 Å³; P +1.14 e and 20.7 Å³; O -1.65 e and 17.0 Å³", "elastic_dipole_eV": {"HSE06": [7.3, -1.9, -4.2, 1.7, -1.7, -0.2], "DD-r²SCAN": [7.8, -0.7, -4.0, 2.0, -1.0, 0.6], "r²SCAN": [6.9, -0.2, -3.3, 2.0, -1.1, 0.7]}, "relaxation_volume_Å3": {"HSE06": 3.5, "DD-r²SCAN": 6.3, "r²SCAN": 6.4}, "relaxation_volume_with_the_Fermi_level_at_the_conduction_band_Å3": {"HSE06": -30.1, "DD-r²SCAN": -35.1, "r²SCAN": -23.4}, "slopes_of_the_formation_energy": {"meV_per_%_of_biaxial_strain": {"(0 0 1)": {"HSE06": -60, "DD-r²SCAN": -77, "r²SCAN": -74}}, "meV_per_%_of_strain_under_uniaxial_stress": {"[1 0 0]": {"HSE06": -70, "DD-r²SCAN": -73, "r²SCAN": -65}, "[1 1 0]": {"HSE06": -12, "DD-r²SCAN": -22, "r²SCAN": -25}, "[0 1 0]": {"HSE06": -4, "DD-r²SCAN": -3, "r²SCAN": -3}}}}], "levels": [{"transition": "(0/-2)", "above_the_valence_band_eV": {"HSE06": 7.4, "DD-r²SCAN": 9.31, "r²SCAN": 6.45}, "growth_of_its_distance_from_the_valence_band_meV_per_GPa": {"HSE06": -42, "DD-r²SCAN": -40, "r²SCAN": -40}, "growth_of_its_distance_from_the_conduction_band_meV_per_GPa": {"HSE06": 147, "DD-r²SCAN": 169, "r²SCAN": 133}}], "agreement_of_the_methods": "Each of the defect's volumes and slopes has 3 methods. Of the 12 that aren't close to zero, they agree on every sign, and their range is a median 22% of the largest size. They agree on the order of the charges' volumes.", "series_in_HSE06": {"hydrostatic_pressure": {"volume_change_%": [-1.5, 0.0, 1.5], "pressure_GPa": [0.52, 0.0, -0.45], "band_gap_eV": [7.754, 7.702, 7.649], "charge_0": {"change_in_formation_energy_meV": [54, 0, -46], "mean_distance_from_F_to_its_1_nearest_Si_Å": [1.569, 1.569, 1.569], "mean_distance_from_P_to_its_3_nearest_O_Å": [1.617, 1.619, 1.62]}, "charge_-2": {"change_in_formation_energy_meV": [19, 0, -18], "mean_distance_from_F_to_its_1_nearest_Si_Å": [1.692, 1.69, 1.688], "mean_distance_from_P_to_its_2_nearest_O_Å": [1.661, 1.662, 1.664]}, "(0/-2)_above_the_valence_band_eV": [7.383, 7.401, 7.415]}, "biaxial_strain_on_(0 0 1)": {"strain_%": [-2.0, -1.0, 0.0, 1.0, 2.0], "stress_GPa": [-1.82, -0.88, 0.0, 0.78, 1.53], "volume_change_per_unit_strain": 1.85, "band_gap_eV": [7.834, 7.768, 7.702, 7.633, 7.55], "rise_of_the_valence_top_beyond_its_mean_slope_meV": [-1, -1, 0, 4, 21], "charge_0": {"change_in_formation_energy_meV": [164, 78, 0, -67, -119], "mean_distance_from_F_to_its_1_nearest_Si_Å": [1.569, 1.569, 1.569, 1.57, 1.57], "mean_distance_from_P_to_its_3_nearest_O_Å": [1.617, 1.618, 1.619, 1.62, 1.622]}, "charge_-2": {"change_in_formation_energy_meV": [123, 65, 0, -70, -139], "mean_distance_from_F_to_its_1_nearest_Si_Å": [1.696, 1.693, 1.69, 1.688, 1.685], "mean_distance_from_P_to_its_2_nearest_O_Å": [1.663, 1.661, 1.662, 1.663, 1.667]}, "(0/-2)_above_the_valence_band_eV": [7.38, 7.394, 7.401, 7.399, 7.39]}, "uniaxial_stress_along_[1 0 0]_unless_another_is_named": {"strain_%": [-1.0, 0.0, 1.0], "stress_GPa": [-0.8, 0.0, 0.8], "volume_change_per_unit_strain": 0.89, "band_gap_eV": [7.733, 7.702, 7.657], "rise_of_the_valence_top_beyond_its_mean_slope_meV": [0, 0, 13], "charge_0": {"direction": ["[1 1 0]", null, "[0 1 0]"], "change_in_formation_energy_meV": [21, 0, -51], "mean_distance_from_F_to_its_1_nearest_Si_Å": [1.569, 1.569, 1.57], "mean_distance_from_P_to_its_3_nearest_O_Å": [1.619, 1.619, 1.619]}, "charge_-2": {"direction": ["[0 1 0]", null, "[1 0 0]"], "change_in_formation_energy_meV": [10, 0, -100], "mean_distance_from_F_to_its_1_nearest_Si_Å": [1.692, 1.69, 1.69], "mean_distance_from_P_to_its_2_nearest_O_Å": [1.662, 1.662, 1.662]}, "(0/-2)_above_the_valence_band_eV": [7.395, 7.401, 7.376]}}, "run_times": ["HSE06 relaxation and search for lower states of the perfect supercell, in the DFT code (144 atoms): 24 s on one H200.", "HSE06 relaxation and search for lower states, in the DFT code (144 atoms): 22 s on one H200.", "HSE06 relaxations and searches for lower states under strain of the perfect supercell, in the DFT code, 2 runs (144 atoms): 36 to 37 s each on one H100.", "HSE06 relaxations and searches for lower states under strain of the perfect supercell, in the DFT code, 3 runs (144 atoms): 38 to 68 s each on one H200.", "HSE06 relaxations and searches for lower states under strain, in the DFT code, 2 runs (144 atoms): 147 to 176 s each on one H200.", "HSE06 relaxation and search for lower states, in the DFT code (144 atoms): 25 s on one H100.", "DD-r²SCAN relaxation and search for lower states of the perfect supercell, in the DFT code (144 atoms): 47 s on one H200.", "DD-r²SCAN relaxation and search for lower states, in the DFT code (144 atoms): 39 s on one H100.", "DD-r²SCAN relaxation and search for lower states, in the DFT code (144 atoms): 39 s on one H200.", "r²SCAN relaxation and search for lower states of the perfect supercell, in the DFT code (144 atoms): 97 s on 8 vCPUs (AMD EPYC).", "r²SCAN relaxation and search for lower states, in the DFT code, 2 runs (144 atoms): 130 to 134 s each on 8 vCPUs (Intel Xeon)."]}